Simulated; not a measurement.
{"series": "Adsorption of ethyl compounds, EtX, on hydroxylated monoclinic ZrO₂(-111), with 4.5 bridging OH per nm², beyond DFT", "what_changes": "the head group X", "about": "These values are gathered from the members' own records, and the series may have further members that aren't given here. A pair of members is compared in the methods that have both. The methods disagree on it if two put it in opposite orders, each by more than any stated margin, and it's otherwise too close to tell if one is within that margin. Signs are counted likewise. A percentage is null where the mean size is within the margin. Agreement between methods doesn't show that they're right.", "quantities": [{"quantity": "adsorption energy, in eV", "methods_and_checks": ["Plane-wave PAW DFT, with one adsorbate in a periodic slab's cell. A learned potential proposed the poses, r²SCAN+rVV10 relaxed the best, and the other functionals took its lowest structure, which they relaxed again on metals and left as it was elsewhere, so another form may be lower in them. Each value is for the lowest structure found in which the adsorbate stays whole, counted from the clean slab and the free adsorbate, and is negative for binding. A member that reacted in every start, or in effect in its lowest structure, is missing. Reactions weren't searched for and no barrier was calculated, so a member with no remark on a lower product may be only metastable too. Members can also differ in their cell, as each one's coverage shows, and unlike surfaces in their slab's thickness and in how fully they're ended. The methods beyond DFT are single points on r²SCAN+rVV10's structures. The RPA takes the whole slab and PBEsol's orbitals, and rSE adds renormalised single excitations. A CCSD(T)-corrected value is RPA+rSE's on the slab, or failing that r²SCAN+rVV10's, plus CCSD(T)'s difference from it on a capped cluster."], "members": [{"member": "EtOH", "note": "0.8 per nm²; O bonded to the surface's Zr at 2.23 Å, hydrogen-bonded, with 1 Zr–O bond of the slab opened; in r²SCAN+rVV10 its class is unchecked against measurements; in RPA+rSE its class is unchecked against measurements", "RPA+rSE": -1.23, "RPA": -1.18, "r²SCAN+rVV10": -1.38, "rev-vdW-DF2": -1.24, "RPBE-D3": -1.15, "HSE06-D3": -1.44, "ωB97M-V": -1.35}, {"member": "EtSH", "note": "0.8 per nm²; S bonded to the surface's Zr at 2.90 Å, hydrogen-bonded; the search also met a lower product of a reaction, at -1.35 eV in r²SCAN+rVV10; in r²SCAN+rVV10 its class is unchecked against measurements; in RPA+rSE its class is unchecked against measurements", "RPA+rSE": -0.94, "RPA": -0.77, "r²SCAN+rVV10": -0.92, "rev-vdW-DF2": -0.81, "RPBE-D3": -0.82, "HSE06-D3": -1.05, "ωB97M-V": -0.94}], "agreement": {"margin": 0.05, "all methods": {"on_each_member's_sign": {"agree": 2, "disagree": 0}, "on_each_pair's_order": {"agree": 1, "disagree": 0}}, "RPA against RPA+rSE": {"on_each_member's_sign": {"agree": 2, "disagree": 0}, "on_each_pair's_order": {"agree": 1, "disagree": 0}, "mean_difference": 0.11, "mean_absolute_difference_as_percent_of_the_mean_size": 10.1, "mean_absolute_difference_in_changes_between_members_as_percent_of_their_mean_size": 41.4}, "r²SCAN+rVV10 against RPA+rSE": {"on_each_member's_sign": {"agree": 2, "disagree": 0}, "on_each_pair's_order": {"agree": 1, "disagree": 0}, "mean_difference": -0.065, "mean_absolute_difference_as_percent_of_the_mean_size": 7.8, "mean_absolute_difference_in_changes_between_members_as_percent_of_their_mean_size": 58.6}, "rev-vdW-DF2 against RPA+rSE": {"on_each_member's_sign": {"agree": 2, "disagree": 0}, "on_each_pair's_order": {"agree": 1, "disagree": 0}, "mean_difference": 0.06, "mean_absolute_difference_as_percent_of_the_mean_size": 6.5, "mean_absolute_difference_in_changes_between_members_as_percent_of_their_mean_size": 48.3}, "RPBE-D3 against RPA+rSE": {"on_each_member's_sign": {"agree": 2, "disagree": 0}, "on_each_pair's_order": {"agree": 1, "disagree": 0}, "mean_difference": 0.1, "mean_absolute_difference_as_percent_of_the_mean_size": 9.2, "mean_absolute_difference_in_changes_between_members_as_percent_of_their_mean_size": 13.8}, "HSE06-D3 against RPA+rSE": {"on_each_member's_sign": {"agree": 2, "disagree": 0}, "on_each_pair's_order": {"agree": 1, "disagree": 0}, "mean_difference": -0.16, "mean_absolute_difference_as_percent_of_the_mean_size": 14.7, "mean_absolute_difference_in_changes_between_members_as_percent_of_their_mean_size": 34.5}, "ωB97M-V against RPA+rSE": {"on_each_member's_sign": {"agree": 2, "disagree": 0}, "on_each_pair's_order": {"agree": 1, "disagree": 0}, "mean_difference": -0.06, "mean_absolute_difference_as_percent_of_the_mean_size": 5.5, "mean_absolute_difference_in_changes_between_members_as_percent_of_their_mean_size": 41.4}}}]}